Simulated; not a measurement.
{"material": "C2/m Pt₃Si(10-1) on P2₁/c La₂Si₂O₇(011)", "family": "metals on semiconductors and insulators", "design": {"substrate": "La2Si2O7", "film": "Pt3Si", "fit": 1}, "method": "One abrupt interface between two stoichiometric slabs in vacuum, at 0 K, with the film strained to the substrate. Indices are on the axes of each space group's standard setting. Each crystal was relaxed beforehand in r²SCAN+rVV10 in VASP. The learned potential PET-MAD ranked its faces and endings, and with D3 chose the arrangement, and but for magnetic metals and some other magnets set the film's thinning and inner displacements and each slab's far face, which DFT holds as they are. r²SCAN+rVV10 in our DFT code (PAW, 480 eV, dipole correction) relaxed up to 6 Å on each side of the interface, and the same atoms of each slab alone, for up to three pairs of endings. The values are those of the pair with the highest work of separation less the cost of its two cuts, which is the potential's less what the bare slabs gain in DFT. Band edges are those of the unstrained bulk crystals in HSE06, plus any spin–orbit shift from r²SCAN in VASP, lined up by the atoms' potentials in each slab's middle, and followed to the interface along any field there.", "check_against_measurements": {"summary": "The barriers were compared with published measurements on 249 pairs, whatever face was measured and with a pair's two barriers related by its measured gap, and were 0.45 eV off for electrons and 0.53 for holes (root mean square), with the largest misses on wide gaps. Their differences between two substrates under one metal beat predicting none, though for electrons only narrowly without the gaps of over 5 eV, but those between two metals on one substrate didn't: they were 0.44 eV off against 0.38, though 70% of those measured at 0.2 eV or more had the right sign. The works were compared with those of 62 pairs, mostly from liquid drops on ceramics or glass and then raised by 28% (the median by which the solid metals' calculated surface energies exceed their liquids' measured surface tensions), and were 0.76 J/m² too high on average, most of all on nitrides, SiC and diamond, and their differences were worse than predicting none (1.04 against 0.54 J/m²). The dipole is unchecked. Where two metals' barriers were calculated to differ by 0.65 eV or more, the measured difference was typically a third of that, so a ranking of metals is the calculation's, and may not hold in real contacts. The 25 electron barriers that were calculated at 0.6 eV or less, with 1.5 eV or more for holes, were 0.5 eV too low on average. About a fifth of the library was added after this comparison: most of its magnets, ordered alloys and semimetals, every crystal of over 24 atoms, and those with Pr, Nd or a noble gas. Eleven electron barriers with those metals, seven of them Cr's, were then 0.77 eV off, or 0.43 without Cr on BN, which was 2.2 eV too low. Three more were stopped unfinished.", "properties": {"electron barrier": {"bar": "missed, with an error in a change of substrate of 0.63 eV, against a bar of 0.40 and 1.31 for predicting no change", "least_change_taken_as_resolved": "0.65 eV"}, "hole barrier": {"bar": "missed, with an error in a change of substrate of 0.80 eV, against a bar of 0.40 and 1.71 for predicting no change", "least_change_taken_as_resolved": "0.8 eV"}}, "failed": {"a barrier's change between two metals on one substrate": "an error of 0.44 eV, against a bar of 0.40 and 0.38 for predicting no change", "work of separation": "an error in a change of 1.04 J/m², against a bar of 0.45 and 0.54 for predicting no change"}}, "known_limit": "Against measurements of liquid metals on crystals with a gap, this method's works of separation did worse than predicting no change. They are those of ideal, clean faces, and can be many times the measured ones, above all on diamond, SiC and nitrides.", "warnings": ["Only those faces of La₂Si₂O₇ that have small cells were tried, so it may have one of lower energy.", "Nothing tests how far the two crystals would react in time, or whether this interface could be grown. Other faces, endings or oxygen contents can give very different values."], "caution": "Some of these results are doubtful; see the notes after them.", "substrate": {"formula": "La2Si2O7", "space_group": "P2_1/c", "lattice_lengths_A": [5.424, 8.746, 14.177], "face": "(011)", "cells_in_the_ending": 1, "outer_planes_before_relaxing": "La, La at 0.4 Å, O₂ at 0.9 Å, O₃ at 1.4 Å (the cut goes through a plane of La₂O, and leaves it partly filled, with La)", "on_the_relaxed_bare_face": "each element's outermost atom lies at a depth of 0.0 Å for La, 0.2 Å for O and 1.2 Å for Si", "hse06_gap_eV": 6.95, "r2scan_rvv10_gap_without_spin_orbit_coupling_eV": 5.57, "spin_orbit_coupling_included": true, "bare_ionisation_energy_eV": 5.21, "bare_electron_affinity_eV": -1.74}, "film": {"formula": "Pt3Si", "space_group": "C2/m", "lattice_lengths_A": [7.682, 7.844, 5.382], "face": "(10-1)", "cells_in_the_ending": 1, "outer_planes_before_relaxing": "Si, Pt at 0.3 Å, Pt₄ at 1.1 Å, Pt at 1.9 Å", "on_the_relaxed_bare_face": "each element's outermost atom lies at a depth of 0.0 Å for Si and 0.4 Å for Pt", "note": "The lattice lengths are the unstrained crystal's, and the bare levels the strained film's.", "bare_work_function_eV": 5.18}, "fit": "2 cells of Pt₃Si(10-1) on 1 of La₂Si₂O₇(011), with [101] along [100], in 85.6 Å² and 212 atoms; the film is strained by +0.6% and −3.5% in the plane and +1.6% along its normal", "values": {"electron_barrier_eV": 4.28, "hole_barrier_eV": 2.66, "work_of_separation_J_per_m2": 1.41, "shortest_distance_across_A": 1.66, "interface_dipole_eV": 2.64}, "standard_errors": {}, "definitions": {"electron_barrier_eV": "The substrate's conduction edge less the Fermi level.", "hole_barrier_eV": "The Fermi level less the substrate's valence edge.", "work_of_separation_J_per_m2": "The energy to part the interface into two relaxed slabs, with the film still strained.", "shortest_distance_across_A": "The shortest distance between an atom of the substrate and one of the film.", "interface_dipole_eV": "How far joining raises the film's levels against the substrate's, from where a common vacuum level puts them."}, "search": ["the learned potential PET-MAD, with D3's dispersion, relaxed 32 placings, and has a work of separation of 1.55 J/m² for this one", "La₂Si₂O₇ ends, before relaxing and in one cell of its face, in La, La at 0.4 Å, O₂ at 0.9 Å, O₃ at 1.4 Å (the cut goes through a plane of La₂O, and leaves it partly filled, with La)", "Pt₃Si ends, before relaxing and in one cell of its face, in Si, Pt at 0.3 Å, Pt₄ at 1.1 Å, Pt at 1.9 Å"], "other_endings": [], "bonding": "shortest distance across 1.66 Å (Si–O, the film's atom first); contacts within 1.17 times their covalent radii and 0.7 Å of both atoms' shortest: Si–O 2.3 per nm² at 1.66–1.69 Å, Pt–La 10.5 per nm² at 3.10–3.89 Å", "structure": {"cell_A": [[5.424, 0.0, 0.0], [-0.094, 15.782, 0.0], [0.0, 0.0, 50.4]], "symbols": "La La O O O O O La O Si O O Si O Si Si O O O La O O O O La O O O Si Si O Si O O Si O La O O O O O La La La La O O O O O La O Si O O Si O Si Si O O O La O O O O La O O O Si Si O Si O O Si O La O O O O O La La La La O O O O O La O Si O O Si O Si Si O O O La O O O O La O O O Si Si O Si O O Si O La O O O O O La La Si Pt Pt Pt Pt Pt Pt Si Si Pt Pt Pt Pt Pt Pt Si Si Pt Pt Pt Pt Pt Pt Si Si Pt Pt Pt Pt Pt Pt Si Si Pt Pt Pt Pt Pt Pt Si Si Pt Pt Pt Pt Pt Pt Si Si Pt Pt Pt Pt Pt Pt Si Si Pt Pt Pt Pt Pt Pt Si Si Pt Pt Pt Pt Pt Pt Si Si Pt Pt Pt Pt Pt Pt Si", "substrate_atoms": 132, "positions_from_the_learned_potential_A": [[4.16, 8.81, 7.38], [4.36, 2.79, 7.59], [2.6, 10.46, 7.6], [-0.06, 10.71, 7.96], [1.25, 2.45, 7.82], [4.0, 0.8, 8.2], [0.51, 7.66, 8.04], [3.93, 12.67, 8.59], [2.92, 4.25, 8.79], [1.4, 10.67, 8.69], [3.04, 7.55, 8.91], [0.16, 4.46, 8.86], [1.49, 3.54, 8.99], [5.3, 14.54, 9.27], [1.48, 7.85, 9.33], [4.06, 15.57, 9.45], [1.75, 12.05, 9.42], [2.79, 14.56, 9.58], [1.4, 9.43, 9.76], [4.2, 5.78, 10.23], [1.45, 2.93, 10.53], [1.0, 6.94, 10.57], [4.53, 12.32, 10.68], [4.27, 0.71, 10.8], [1.28, 13.65, 11.17], [3.96, 10.02, 11.75], [2.75, 4.85, 11.92], [3.74, 7.36, 12.01], [1.52, 3.78, 11.92], [4.14, 11.61, 12.07], [0.16, 4.64, 12.2], [4.21, 0.27, 12.35], [-0.08, 15.01, 12.7], [2.79, 12.22, 12.73], [3.97, 8.76, 12.74], [2.75, 15.26, 12.77], [1.4, 6.82, 12.9], [-0.04, 11.92, 13.06], [1.87, 2.88, 13.21], [4.5, 1.54, 13.3], [5.34, 8.67, 13.64], [2.75, 8.84, 13.84], [4.08, 3.81, 14.04], [1.36, 0.88, 14.2], [4.07, 13.66, 14.47], [1.35, 10.73, 14.63], [2.68, 5.7, 14.82], [0.09, 5.87, 15.03], [0.93, 13.0, 15.36], [3.55, 11.66, 15.45], [0.04, 2.62, 15.6], [4.02, 7.72, 15.77], [2.58, 15.06, 15.89], [1.45, 5.78, 15.92], [2.63, 2.32, 15.93], [-0.01, 15.32, 15.97], [1.21, 14.27, 16.32], [5.3, 9.88, 16.42], [1.28, 2.92, 16.62], [3.94, 10.74, 16.72], [1.74, 7.15, 16.72], [2.71, 9.69, 16.83], [1.45, 4.51, 16.92], [4.11, 0.99, 17.41], [1.22, 13.83, 17.88], [0.89, 2.11, 17.95], [4.54, 7.59, 17.99], [4.11, 11.64, 18.07], [1.32, 8.71, 18.54], [3.98, 5.18, 19.02], [2.71, 0.0, 19.12], [3.69, 2.54, 19.22], [1.39, 14.73, 19.23], [4.15, 6.77, 19.33], [0.03, 15.59, 19.52], [4.12, 11.21, 19.63], [5.34, 10.16, 19.98], [2.79, 7.38, 20.01], [3.97, 3.91, 20.02], [2.75, 10.42, 20.05], [1.4, 1.97, 20.18], [5.38, 7.08, 20.34], [1.78, 13.81, 20.49], [4.4, 12.47, 20.58], [5.34, 3.82, 20.92], [2.75, 3.99, 21.12], [3.98, 14.75, 21.32], [1.26, 11.81, 21.48], [4.07, 8.82, 21.75], [1.35, 5.88, 21.91], [2.68, 0.85, 22.1], [0.09, 1.02, 22.31], [0.93, 8.15, 22.64], [3.55, 6.81, 22.73], [-0.05, 13.55, 22.88], [4.02, 2.88, 23.05], [2.58, 10.21, 23.17], [1.45, 0.92, 23.19], [2.54, 13.22, 23.23], [-0.01, 10.47, 23.18], [1.21, 9.43, 23.58], [5.28, 5.1, 23.74], [1.19, 13.83, 23.92], [3.91, 5.93, 24.03], [1.7, 2.31, 23.94], [2.69, 4.86, 24.04], [1.36, 15.43, 24.19], [4.07, 11.8, 24.82], [1.1, 9.0, 25.12], [0.8, 13.06, 25.27], [4.45, 2.8, 25.24], [3.98, 6.79, 25.44], [1.24, 3.86, 25.74], [4.01, 0.34, 26.15], [2.58, 10.83, 26.38], [3.56, 13.48, 26.51], [1.28, 9.84, 26.52], [4.07, 1.95, 26.55], [0.07, 10.9, 26.75], [3.96, 6.09, 26.92], [5.34, 5.31, 27.1], [2.6, 2.33, 27.08], [4.2, 14.82, 27.07], [2.58, 5.33, 27.11], [1.47, 12.66, 27.52], [5.25, 2.25, 27.58], [1.4, 8.76, 27.69], [3.99, 7.16, 28.25], [0.31, 14.76, 27.55], [3.34, 15.13, 28.49], [1.24, 6.75, 28.47], [1.39, 0.93, 28.46], [1.23, 7.13, 43.02], [3.88, 3.19, 42.63], [5.11, 5.63, 42.04], [5.15, 0.74, 42.05], [2.44, 1.02, 42.08], [2.41, 5.35, 42.09], [0.92, 3.18, 41.24], [3.59, 7.13, 40.98], [4.07, 3.18, 40.43], [1.24, 7.13, 40.11], [2.49, 1.74, 39.33], [2.48, 4.63, 39.34], [5.21, 4.96, 39.28], [5.22, 1.41, 39.29], [3.65, 7.12, 38.61], [0.97, 3.18, 38.15], [1.3, 7.12, 37.79], [4.01, 3.18, 37.39], [5.21, 5.68, 36.6], [5.25, 0.67, 36.61], [2.53, 0.98, 36.6], [2.5, 5.37, 36.61], [1.03, 3.17, 35.82], [3.69, 7.12, 35.42], [4.06, 3.2, 35.05], [1.35, 7.14, 34.59], [2.54, 1.74, 33.94], [2.55, 4.63, 33.86], [5.25, 4.96, 33.93], [5.23, 1.38, 33.95], [3.73, 14.96, 33.08], [0.94, 3.15, 32.84], [1.43, 7.12, 32.24], [4.12, 3.21, 31.96], [5.36, 5.63, 31.13], [5.36, 0.71, 31.18], [2.67, 1.0, 31.23], [2.69, 5.46, 31.06], [1.27, 3.25, 30.64], [3.93, 7.17, 29.95], [1.18, 15.02, 43.02], [3.83, 11.08, 42.63], [5.07, 13.52, 42.04], [5.1, 8.63, 42.05], [2.39, 8.91, 42.08], [2.36, 13.24, 42.09], [0.87, 11.07, 41.24], [3.54, 15.02, 40.98], [4.02, 11.07, 40.43], [1.2, 15.03, 40.11], [2.45, 9.63, 39.33], [2.44, 12.52, 39.34], [5.16, 12.85, 39.28], [5.17, 9.3, 39.29], [3.6, 15.02, 38.61], [0.93, 11.08, 38.15], [1.25, 15.01, 37.79], [3.96, 11.07, 37.39], [5.16, 13.57, 36.6], [5.2, 8.57, 36.61], [2.49, 8.87, 36.6], [2.45, 13.26, 36.61], [0.98, 11.06, 35.82], [3.63, 15.01, 35.41], [4.01, 11.06, 35.06], [1.3, 14.99, 34.54], [2.51, 9.63, 33.84], [2.5, 12.49, 33.88], [5.19, 12.81, 33.91], [5.22, 9.31, 33.93], [3.79, 7.13, 33.1], [0.92, 11.08, 32.73], [1.37, 14.92, 32.16], [4.09, 11.04, 31.91], [5.3, 13.46, 30.99], [5.36, 8.61, 31.14], [2.65, 8.8, 31.05], [2.57, 13.18, 31.04], [1.18, 10.97, 30.5], [3.71, 15.01, 30.12]], "relaxed_positions_A": [[4.16, 8.81, 7.38], [4.36, 2.79, 7.59], [2.6, 10.46, 7.6], [-0.06, 10.71, 7.96], [1.25, 2.45, 7.82], [4.0, 0.8, 8.2], [0.51, 7.66, 8.04], [3.93, 12.67, 8.59], [2.92, 4.25, 8.79], [1.4, 10.67, 8.69], [3.04, 7.55, 8.91], [0.16, 4.46, 8.86], [1.49, 3.54, 8.99], [5.3, 14.54, 9.27], [1.48, 7.85, 9.33], [4.06, 15.57, 9.45], [1.75, 12.05, 9.42], [2.79, 14.56, 9.58], [1.4, 9.43, 9.76], [4.2, 5.78, 10.23], [1.45, 2.93, 10.53], [1.0, 6.94, 10.57], [4.53, 12.32, 10.68], [4.27, 0.71, 10.8], [1.28, 13.65, 11.17], [3.96, 10.02, 11.75], [2.75, 4.85, 11.92], [3.74, 7.36, 12.01], [1.52, 3.78, 11.92], [4.14, 11.61, 12.07], [0.16, 4.64, 12.2], [4.21, 0.27, 12.35], [-0.08, 15.01, 12.7], [2.79, 12.22, 12.73], [3.97, 8.76, 12.74], [2.75, 15.26, 12.77], [1.4, 6.82, 12.9], [-0.04, 11.92, 13.06], [1.87, 2.88, 13.21], [4.5, 1.54, 13.3], [5.34, 8.67, 13.64], [2.75, 8.84, 13.84], [4.08, 3.81, 14.04], [1.36, 0.88, 14.2], [4.07, 13.66, 14.47], [1.35, 10.73, 14.63], [2.68, 5.7, 14.82], [0.09, 5.87, 15.03], [0.93, 13.0, 15.36], [3.55, 11.66, 15.45], [0.04, 2.62, 15.6], [4.02, 7.72, 15.77], [2.58, 15.06, 15.89], [1.45, 5.78, 15.92], [2.63, 2.32, 15.93], [-0.01, 15.32, 15.97], [1.21, 14.27, 16.32], [5.3, 9.88, 16.42], [1.28, 2.92, 16.62], [3.94, 10.74, 16.72], [1.74, 7.15, 16.72], [2.71, 9.69, 16.83], [1.45, 4.51, 16.92], [4.11, 0.99, 17.41], [1.22, 13.83, 17.88], [0.89, 2.11, 17.95], [4.54, 7.59, 17.99], [4.11, 11.64, 18.07], [1.32, 8.71, 18.54], [3.98, 5.18, 19.02], [2.71, 0.0, 19.12], [3.69, 2.54, 19.22], [1.39, 14.73, 19.23], [4.15, 6.77, 19.33], [0.03, 15.59, 19.52], [4.12, 11.21, 19.63], [5.34, 10.16, 19.98], [2.79, 7.38, 20.01], [3.97, 3.91, 20.02], [2.75, 10.42, 20.05], [1.4, 1.97, 20.18], [5.38, 7.08, 20.34], [1.78, 13.81, 20.49], [4.4, 12.47, 20.58], [5.34, 3.82, 20.92], [2.75, 3.99, 21.12], [3.98, 14.75, 21.32], [1.26, 11.81, 21.48], [4.07, 8.82, 21.75], [1.35, 5.88, 21.91], [2.68, 0.85, 22.1], [0.09, 1.02, 22.31], [0.93, 8.15, 22.64], [3.55, 6.81, 22.73], [-0.05, 13.55, 22.88], [4.02, 2.88, 23.05], [2.58, 10.21, 23.17], [1.45, 0.92, 23.19], [2.54, 13.23, 23.26], [-0.01, 10.47, 23.21], [1.21, 9.43, 23.58], [5.29, 5.11, 23.79], [1.18, 13.85, 23.92], [3.91, 5.94, 24.05], [1.71, 2.32, 23.95], [2.7, 4.86, 24.07], [1.35, 15.45, 24.21], [4.05, 11.82, 24.74], [1.11, 8.97, 25.12], [0.78, 13.08, 25.28], [4.47, 2.76, 25.28], [3.96, 6.81, 25.46], [1.23, 3.9, 25.7], [3.91, 0.33, 26.24], [2.59, 10.82, 26.36], [3.56, 13.46, 26.53], [1.31, 9.82, 26.5], [4.03, 1.95, 26.59], [0.09, 10.88, 26.76], [3.93, 6.11, 26.94], [5.3, 5.32, 27.13], [2.56, 2.38, 27.09], [4.17, 14.81, 27.12], [2.55, 5.36, 27.14], [1.45, 12.64, 27.45], [5.18, 2.19, 27.69], [1.44, 8.76, 27.69], [3.97, 7.16, 28.31], [0.28, 14.77, 27.6], [3.31, 15.04, 28.57], [1.21, 6.76, 28.46], [1.41, 0.94, 28.43], [1.18, 7.12, 43.08], [3.83, 3.18, 42.7], [5.06, 5.62, 42.11], [5.1, 0.73, 42.12], [2.39, 1.01, 42.14], [2.36, 5.34, 42.16], [0.87, 3.17, 41.31], [3.54, 7.12, 41.05], [4.02, 3.17, 40.49], [1.19, 7.12, 40.18], [2.44, 1.73, 39.39], [2.43, 4.61, 39.4], [5.16, 4.95, 39.34], [5.17, 1.4, 39.35], [3.6, 7.11, 38.67], [0.92, 3.17, 38.22], [1.25, 7.11, 37.85], [3.96, 3.17, 37.45], [5.16, 5.67, 36.67], [5.2, 0.66, 36.67], [2.49, 0.97, 36.67], [2.45, 5.36, 36.67], [0.98, 3.16, 35.88], [3.64, 7.11, 35.49], [4.03, 3.2, 35.12], [1.32, 7.12, 34.66], [2.52, 1.73, 33.99], [2.52, 4.63, 33.9], [5.23, 4.95, 33.99], [5.21, 1.38, 34.01], [3.7, 14.96, 33.16], [0.93, 3.14, 32.92], [1.47, 7.12, 32.29], [4.13, 3.2, 31.99], [5.35, 5.66, 31.2], [5.34, 0.69, 31.23], [2.66, 1.02, 31.27], [2.67, 5.42, 31.09], [1.18, 3.24, 30.7], [3.9, 7.16, 30.0], [1.14, 15.01, 43.08], [3.78, 11.07, 42.7], [5.02, 13.51, 42.11], [5.05, 8.62, 42.12], [2.35, 8.9, 42.14], [2.31, 13.23, 42.16], [0.82, 11.06, 41.31], [3.49, 15.01, 41.05], [3.97, 11.06, 40.49], [1.15, 15.01, 40.18], [2.4, 9.62, 39.39], [2.39, 12.51, 39.4], [5.11, 12.84, 39.34], [5.13, 9.29, 39.35], [3.55, 15.0, 38.67], [0.88, 11.06, 38.22], [1.2, 15.0, 37.85], [3.91, 11.06, 37.45], [5.12, 13.56, 36.67], [5.15, 8.55, 36.67], [2.44, 8.86, 36.67], [2.41, 13.25, 36.67], [0.93, 11.05, 35.88], [3.58, 15.0, 35.49], [3.99, 11.04, 35.12], [1.26, 15.0, 34.62], [2.49, 9.61, 33.9], [2.48, 12.48, 33.96], [5.17, 12.82, 33.97], [5.2, 9.28, 33.99], [3.77, 7.12, 33.17], [0.91, 11.06, 32.87], [1.38, 14.94, 32.22], [4.09, 11.03, 31.98], [5.27, 13.48, 31.1], [5.35, 8.58, 31.2], [2.64, 8.84, 31.09], [2.56, 13.15, 31.15], [1.1, 10.98, 30.63], [3.67, 14.98, 30.19]], "largest_force_eV_per_A": 0.042}, "notes_on_the_results": {"warnings": ["Alone, the slab of La₂Si₂O₇ has states deep in its gap, as a face that isn't fully reconstructed does. Its bare levels, the dipole and the work may therefore be far from a real surface's, and so may the line-up where the crystals hardly bond."]}, "run_times": ["structure search with the learned potential PET-MAD and D3 (212 atoms): 485 s on 16 vCPUs (Intel Xeon).", "r²SCAN+rVV10 potentials and edges of a bulk crystal in our DFT code (44 atoms): 11 s on 16 vCPUs (AMD EPYC).", "HSE06 band edges of a bulk crystal in our DFT code (44 atoms): 19 s on 60 vCPUs (AMD EPYC).", "r²SCAN+rVV10 relaxation of a slab in our DFT code, 3 runs (80 to 212 atoms): 204 to 1,769 s each on 16 vCPUs (AMD EPYC).", "r²SCAN+rVV10 single point of a slab in our DFT code, 3 runs (80 to 212 atoms): 86 to 793 s each on 16 vCPUs (AMD EPYC, Intel Xeon)."]}